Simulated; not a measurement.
{"formula": "CmSi3N5", "space_group": "P2_12_12_1", "property": "magnetic ground state among collinear orders", "method": {"name": "r²SCAN", "program": "dft", "known_error": "On compounds of Ce, Yb and the actinides in our tests, it told rightly whether a magnet has a net moment or is an antiferromagnet in 29 of 41, and gave moments to 30 of 43 that have no magnetic order."}, "notes": ["The moments are spins alone, and a site's is that within a sphere whose radius is about 0.4 of its atom's shortest bond.", "The values with spin–orbit coupling rest on a further run, with no atom moved and the spins started along c. All the others leave it out.", "Nearly all the compounds of Cm from which the hull is built are copies of like elements' compounds, so a missing competing phase is likelier than usual.", "The gap in r²SCAN is typically 20 to 30% too narrow, by our tests.", "With spin–orbit coupling a gap in r²SCAN is usually too narrow, so it needn't be nearer the real one than the gap without."], "caution": "Some of these results are doubtful; see the notes after them.", "structure": {"cell": {"a": 4.759, "b": 7.798, "c": 11.202}, "sites": [["Cm", "4a", -0.0003, 0.058, 0.3268], ["Si", "4a", 0.0204, 0.6624, 0.8377], ["Si", "4a", 0.0125, 0.7929, 0.5829], ["Si", "4a", 0.0289, 0.966, 0.0406], ["N", "4a", 0.0552, 0.8432, 0.9186], ["N", "4a", 0.1742, 0.8874, 0.1688], ["N", "4a", 0.174, 0.7069, 0.7033], ["N", "4a", 0.191, 0.4807, 0.9047], ["N", "4a", 0.2123, 0.148, 0.987]], "relaxed_in": "r²SCAN", "starting_structure": "a guess, made by putting other elements into another crystal's structure, with its cell estimated from like compounds, by learned potentials and a fit to DFT's volumes"}, "values": {"magnetic_order": "antiferromagnetic", "kind_of_order_is_decided_in_this_method": false, "net_moment_μB_per_formula_unit": 0.0, "site_moments_μB": {"Cm": [6.43, -6.43]}, "with_spin_orbit": {"sizes_of_spin_moments_μB": {"Cm": 6.25}}, "without_it_on_the_same_k_points": {"sizes_of_spin_moments_μB": {"Cm": 6.43}}, "list_of_orders": [{"order": "the ground state's order (spins opposed in all of the Cm–Cm pairs at 4.26 Å, none at 4.76 Å and all at 5.45 Å)", "energy_meV_per_magnetic_atom": -0.7}, {"order": "spins opposed in all of the Cm–Cm pairs at 4.26 Å, none at 4.76 Å and none at 5.45 Å", "energy_meV_per_magnetic_atom": -0.4}, {"order": "spins opposed in half of the Cm–Cm pairs at 4.26 Å, none at 4.76 Å and all at 5.45 Å", "energy_meV_per_magnetic_atom": -0.4}, {"order": "spins opposed in all of the Cm–Cm pairs at 4.26 Å, all at 4.76 Å and half at 5.45 Å", "energy_meV_per_magnetic_atom": -0.3}, {"order": "parallel spins", "energy_meV_per_magnetic_atom": 0}]}, "ground_state": {"method": "r²SCAN", "program": "dft", "energy_above_hull_meV_per_atom": 14}, "notes_on_the_results": {"notes": ["By their coarse meshes of k-points, the list's energies can be several meV off.", "The lowest orders that were compared lie within 1 meV per magnetic atom of each other, so in this method the crystal would order only below about 10 K, if at all, unless other pairs of spins couple more strongly.", "The magnetic order is undecided, since the lowest states are too close to rank with confidence. One of them has a net moment of 3.5 μB per formula unit, and the values are for another. Spins are opposed in all of the Cm–Cm pairs at 4.26 Å and in none at 4.76 Å. The spins form alternating (001) layers, 1.7 to 3.9 Å apart.", "This is the lowest state found from 12 collinear starts. The list's distances and energies, per Cm, are from rougher runs with fewer k-points, on the structure relaxed from parallel spins. With the full k-points, and relaxed only where that promised a gain, this state lies 0.7 meV per Cm below parallel spins. Relaxing this order promised next to no gain, so its structure is the one to which the parallel start relaxed. The gap depends on the order: in r²SCAN and on the same k-points, another state, with a net moment of 3.5 μB per formula unit, has a gap that is 0.13 eV narrower. In the rougher runs, an opposed order at −0.7 meV per Cm has a gap in r²SCAN that is 0.20 eV wider than parallel spins'. The list leaves out further states, from −0.3 up."]}}